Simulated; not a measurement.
{"series": "The size of Se on a site of P in crystals with a gap, at the charge +1", "what_changes": "the host", "about": "These values are gathered from the members' own records, and the series may have further members that aren't given here. A pair of members is compared in the methods that have both. The methods disagree on it if two put it in opposite orders, each by more than any stated margin, and it's otherwise too close to tell if one is within that margin. Signs are counted likewise. A percentage is null where the mean size is within the margin. Agreement between methods doesn't show that they're right.", "quantities": [{"quantity": "the relaxation volume with the Fermi level tied to the conduction band's edge, in Å³", "methods_and_checks": ["Plane-wave PAW DFT, from supercells' stresses, with each method on its own lattice. Against measurements, and as a share of their mean size, HSE06 missed the volumes of 12 dopants in Si, Ge, GaAs and diamond by 20% on average, the pressure shifts of 16 levels in Si, Ge, GaAs and InP by 19%, and the traceless dipoles of 6 defects in Si and diamond by 26%, with every clear sign right. Most of those levels' shifts are largely the band's own. No other host was checked, and so no oxide or nitride."], "members": [{"member": "zinc-blende GaP", "HSE06": 4.4, "DD-r²SCAN": 4.6, "r²SCAN": 4.7}, {"member": "zinc-blende InP", "HSE06": 22.9, "DD-r²SCAN": 22.6, "r²SCAN": 22.5}], "agreement": {"margin": 0.7, "all methods": {"on_each_member's_sign": {"agree": 2, "disagree": 0}, "on_each_pair's_order": {"agree": 1, "disagree": 0}}, "DD-r²SCAN against HSE06": {"on_each_member's_sign": {"agree": 2, "disagree": 0}, "on_each_pair's_order": {"agree": 1, "disagree": 0}, "mean_difference": -0.05, "mean_absolute_difference_as_percent_of_the_mean_size": 1.8, "mean_absolute_difference_in_changes_between_members_as_percent_of_their_mean_size": 2.7}, "r²SCAN against HSE06": {"on_each_member's_sign": {"agree": 2, "disagree": 0}, "on_each_pair's_order": {"agree": 1, "disagree": 0}, "mean_difference": -0.05, "mean_absolute_difference_as_percent_of_the_mean_size": 2.6, "mean_absolute_difference_in_changes_between_members_as_percent_of_their_mean_size": 3.8}}}]}